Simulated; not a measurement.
{"material": "Pm-3m SrTiO₃(100) on F-43m TaRuSb(100)", "family": "junctions of semiconductors and insulators", "design": {"substrate": "TaRuSb", "film": "SrTiO3", "fit": 1}, "method": "One abrupt interface between two stoichiometric slabs in vacuum, at 0 K, with the film strained to the substrate. Indices are on the axes of each space group's standard setting. Each crystal was relaxed beforehand in r²SCAN+rVV10 in VASP. The learned potential PET-MAD ranked its faces and endings, and with D3 chose the arrangement, and but for magnetic metals and some other magnets set the film's thinning and inner displacements and each slab's far face, which DFT holds as they are. r²SCAN+rVV10 in our DFT code (PAW, 480 eV, dipole correction) relaxed up to 6 Å on each side of the interface, and the same atoms of each slab alone, for up to three pairs of endings. The values are those of the pair with the highest work of separation less the cost of its two cuts, which is the potential's less what the bare slabs gain in DFT. Band edges are those of the unstrained bulk crystals in HSE06, plus any spin–orbit shift from r²SCAN in VASP, lined up by the atoms' potentials in each slab's middle, and followed to the interface along any field there.", "check_against_measurements": {"summary": "The valence offsets were compared with published measurements on 103 pairs, whatever face was measured, and the conduction offsets on 40, many of them derived from measured gaps. They were 0.91 and 0.93 eV off (root mean square). Half of the valence offsets were within 0.38 eV, but 19 missed by over 1 eV, and the worst by 3.9 eV. Sorted afterwards, those with a face that is said to be made neutral by a partly filled plane, or with a warning of a field, did no better than predicting no change, and those with a gap of over 6 eV were about 1.2 eV off. The work and the dipole are unchecked. About a fifth of the library was added after this comparison: most of its magnets, ordered alloys and semimetals, every crystal of over 24 atoms, and those with Pr, Nd or a noble gas.", "properties": {"valence offset": {"bar": "missed, with a mean error in a change of 0.92 eV, against a bar of 0.35 and 1.76 for predicting no change", "least_change_taken_as_resolved": "0.95 eV"}, "conduction offset": {"bar": "missed, with a mean error in a change of 0.70 eV, against a bar of 0.35 and 1.42 for predicting no change", "least_change_taken_as_resolved": "0.95 eV"}}}, "known_limit": "Our DFT code often warns that a k-mesh, which is shifted off Γ, lacks the crystal's symmetry. For 107 bulk crystals with that warning, the HSE06 gaps were within 0.1 eV of VASP's. Its effect on the slabs is untested.", "warnings": ["Nothing tests how far the two crystals would react in time, or whether this interface could be grown. Other faces, endings or oxygen contents can give very different values."], "caution": "Some of these results are doubtful; see the notes after them.", "substrate": {"formula": "TaRuSb", "space_group": "F-43m", "lattice_lengths_A": [6.141, 6.141, 6.141], "face": "(100)", "cells_in_the_ending": 2, "outer_planes_before_relaxing": "Ru, Ta₂Sb₂ at 1.5 Å", "on_the_relaxed_bare_face": "each element's outermost atom lies at a depth of 0.0 Å for Ru, 1.0 Å for Sb and 1.3 Å for Ta", "hse06_gap_eV": 1.25, "r2scan_rvv10_gap_without_spin_orbit_coupling_eV": 0.86, "spin_orbit_coupling_included": true, "bare_ionisation_energy_eV": 4.64, "bare_electron_affinity_eV": 3.39}, "film": {"formula": "SrTiO3", "space_group": "Pm-3m", "lattice_lengths_A": [3.902, 3.902, 3.902], "face": "(100)", "cells_in_the_ending": 1, "outer_planes_before_relaxing": "TiO₂, SrO at 2.0 Å", "on_the_relaxed_bare_face": "each element's outermost atom lies at a depth of 0.0 Å for O, 0.1 Å for Ti and 1.8 Å for Sr", "note": "The lattice lengths are the unstrained crystal's, and the bare levels the strained film's.", "hse06_gap_eV": 3.34, "r2scan_rvv10_gap_without_spin_orbit_coupling_eV": 2.27, "spin_orbit_coupling_included": true, "bare_ionisation_energy_eV": 7.18, "bare_electron_affinity_eV": 3.84}, "fit": "5 cells of SrTiO₃(100) on 4 of TaRuSb(100), with [02-1] along [01-1], in 75.4 Å² and 221 atoms; the film is strained by −0.5% and −0.5% in the plane and +0.5% along its normal", "values": {"valence_offset_eV": -2.71, "conduction_offset_eV": -0.62, "work_of_separation_J_per_m2": 1.67, "shortest_distance_across_A": 1.91, "interface_dipole_eV": -0.17, "alignment": "staggered (type II), with the lower conduction edge in SrTiO₃ and the higher valence edge in TaRuSb"}, "standard_errors": {}, "definitions": {"valence_offset_eV": "The film's valence edge less the substrate's.", "conduction_offset_eV": "The film's conduction edge less the substrate's.", "work_of_separation_J_per_m2": "The energy to part the interface into two relaxed slabs, with the film still strained.", "shortest_distance_across_A": "The shortest distance between an atom of the substrate and one of the film.", "interface_dipole_eV": "How far joining raises the film's levels against the substrate's, from where a common vacuum level puts them."}, "search": ["the learned potential PET-MAD, with D3's dispersion, relaxed 32 placings of 2 pairs of endings, and has a work of separation of 1.71 J/m² for this one", "TaRuSb(100) is made neutral by a partly filled outer plane, and ends, before relaxing and in 2 cells of its face, in Ru, Ta₂Sb₂ at 1.5 Å", "SrTiO₃ ends, before relaxing and in one cell of its face, in TiO₂, SrO at 2.0 Å"], "other_endings": ["in the same DFT with SrTiO₃ ending in SrO, TiO₂ at 2.0 Å, which ranks 0.73 J/m² behind: valence offset −1.81 eV, conduction offset +0.28 eV, dipole −1.86 eV and work of separation 0.94 J/m², with a bare ionisation energy of 4.58 eV for SrTiO₃ and O–Ru nearest across (its joined cell's furthest atom, of Sb, moved 0.39 Å; less sure, for next to no gap in the joined cell and states deep in a bare slab's gap)"], "bonding": "shortest distance across 1.91 Å (O–Ta, the film's atom first); contacts within 1.17 times their covalent radii and 0.7 Å of both atoms' shortest: O–Ta 2.7 per nm² at 1.91–1.99 Å, O–Ru 2.7 per nm² at 2.02–2.05 Å, Ti–Ru 2.7 per nm² at 2.57–2.70 Å, Ti–Sb 4.0 per nm² at 3.22–3.45 Å, Ti–Ta 1.3 per nm² at 3.38 Å", "structure": {"cell_A": [[0.0, 8.684, 0.0], [-8.684, 0.0, 0.0], [0.0, 0.0, 57.6]], "symbols": "Ru Ta Sb Ta Sb Ru Ru Ta Sb Ta Sb Ru Ru Ta Sb Ta Sb Ru Ru Ta Sb Ta Sb Ru Ru Ta Sb Ta Sb Ru Ru Ta Sb Ta Sb Ru Ru Ta Sb Ta Sb Ru Ru Ta Sb Ta Sb Ru Ru Ta Sb Ta Sb Ru Ru Ta Sb Ta Sb Ru Ru Ta Sb Ta Sb Ru Ru Ta Sb Ta Sb Ru Ru Ta Sb Ta Sb Ru Ru Ta Sb Ta Sb Ru Ru Ta Sb Ta Sb Ru Ru Ta Sb Ta Sb Ru Sr O Ti O O Sr O Ti O O Sr O Ti O O Sr O Ti O O Sr O Ti O O Sr O Ti O O Sr O Ti O O Sr O Ti O O Sr O Ti O O Sr O Ti O O Sr O Ti O O Sr O Ti O O Sr O Ti O O Sr O Ti O O Sr O Ti O O Sr O Ti O O Sr O Ti O O Sr O Ti O O Sr O Ti O O Sr O Ti O O Sr O Ti O O Sr O Ti O O Sr O Ti O O Sr O Ti O O Sr O Ti O O", "substrate_atoms": 96, "positions_from_the_learned_potential_A": [[-8.68, 6.51, 7.08], [-2.03, 6.51, 8.43], [-0.0, 4.07, 8.1], [-2.31, 2.17, 8.43], [-0.0, 0.27, 8.1], [-2.17, 4.34, 9.85], [-6.51, 4.34, 9.85], [-0.0, 0.02, 11.34], [-2.18, 2.17, 11.4], [-0.0, 4.33, 11.34], [-6.51, 2.17, 11.4], [-0.0, 6.51, 12.89], [-0.0, 2.17, 12.89], [-2.17, 6.51, 14.43], [-8.68, 4.34, 14.43], [-2.17, 2.17, 14.43], [-0.0, 0.0, 14.43], [-2.17, 4.34, 15.96], [-6.51, 4.34, 15.96], [-8.68, 0.0, 17.5], [-2.17, 2.17, 17.5], [-8.68, 4.34, 17.5], [-6.51, 2.17, 17.5], [-8.68, 6.51, 19.03], [-8.68, 2.17, 19.03], [-6.51, 2.17, 20.57], [-8.68, 4.34, 20.57], [-2.17, 2.17, 20.57], [-8.68, 0.0, 20.57], [-2.17, 4.34, 22.1], [-6.51, 4.34, 22.1], [-8.68, 0.0, 23.64], [-2.17, 2.17, 23.64], [-0.0, 4.34, 23.64], [-6.51, 2.17, 23.64], [-8.68, 6.51, 25.17], [-8.68, 2.17, 25.17], [-6.51, 2.17, 26.69], [-0.0, 4.34, 26.67], [-2.17, 2.18, 26.72], [-0.0, 8.68, 26.7], [-2.19, 4.34, 28.21], [-6.5, 4.34, 28.19], [-8.67, 0.24, 29.8], [-2.28, 2.25, 29.87], [-0.02, 4.42, 29.64], [-6.32, 2.15, 29.78], [-8.58, 2.5, 31.05], [-4.34, 2.17, 7.08], [-6.38, 2.17, 8.43], [-4.34, 8.41, 8.1], [-6.66, 6.51, 8.43], [-4.34, 4.61, 8.1], [-6.51, 8.68, 9.85], [-2.17, 0.0, 9.85], [-4.34, 4.36, 11.34], [-6.52, 6.51, 11.4], [-4.34, 8.67, 11.34], [-2.17, 6.51, 11.4], [-4.34, 2.17, 12.89], [-4.34, 6.51, 12.89], [-6.51, 2.17, 14.43], [-4.34, 0.0, 14.43], [-6.51, 6.51, 14.43], [-4.34, 4.34, 14.43], [-6.51, 0.0, 15.96], [-2.17, 0.0, 15.96], [-4.34, 4.34, 17.5], [-6.51, 6.51, 17.5], [-4.34, 0.0, 17.5], [-2.17, 6.51, 17.5], [-4.34, 2.17, 19.03], [-4.34, 6.51, 19.03], [-2.17, 6.51, 20.57], [-4.34, 0.0, 20.57], [-6.51, 6.51, 20.57], [-4.34, 4.34, 20.57], [-6.51, 0.0, 22.1], [-2.17, 0.0, 22.1], [-4.34, 4.34, 23.64], [-6.51, 6.51, 23.64], [-4.34, 0.0, 23.64], [-2.17, 6.51, 23.64], [-4.34, 2.17, 25.17], [-4.34, 6.51, 25.17], [-2.17, 6.51, 26.73], [-4.32, 8.68, 26.67], [-6.51, 6.52, 26.69], [-4.34, 4.34, 26.7], [-6.5, 0.0, 28.19], [-2.15, 0.01, 28.27], [-4.45, 4.42, 29.83], [-6.65, 6.54, 29.74], [-4.32, 8.68, 29.66], [-2.13, 6.48, 29.83], [-4.41, 6.71, 31.08], [-2.14, 8.11, 50.31], [-8.23, 7.23, 50.52], [-8.22, 7.24, 48.61], [-0.41, 0.29, 48.57], [-1.28, 6.37, 48.56], [-2.14, 8.11, 46.55], [-8.23, 7.24, 46.59], [-8.23, 7.24, 44.65], [-0.41, 0.29, 44.65], [-1.28, 6.37, 44.65], [-2.15, 8.11, 42.69], [-8.23, 7.24, 42.69], [-8.23, 7.24, 40.73], [-0.41, 0.29, 40.73], [-1.28, 6.37, 40.73], [-2.15, 8.11, 38.77], [-8.23, 7.24, 38.77], [-8.24, 7.26, 36.85], [-0.41, 0.29, 36.88], [-1.28, 6.35, 36.77], [-2.18, 8.1, 34.94], [-8.31, 7.4, 34.8], [-8.03, 7.13, 32.95], [-0.03, 8.23, 31.54], [-1.26, 6.36, 33.11], [-7.35, 1.16, 50.31], [-4.76, 0.29, 50.52], [-4.75, 0.29, 48.61], [-5.62, 2.02, 48.57], [-6.49, 8.1, 48.56], [-7.35, 1.16, 46.55], [-4.76, 0.29, 46.59], [-4.75, 0.29, 44.65], [-5.62, 2.03, 44.65], [-6.49, 8.11, 44.65], [-7.36, 1.16, 42.69], [-4.75, 0.29, 42.69], [-4.75, 0.29, 40.73], [-5.62, 2.03, 40.73], [-6.49, 8.11, 40.73], [-7.36, 1.16, 38.77], [-4.75, 0.29, 38.77], [-4.75, 0.28, 36.87], [-5.64, 2.02, 36.8], [-6.49, 8.09, 36.8], [-7.34, 1.19, 34.92], [-4.67, 0.26, 34.9], [-4.8, 0.33, 33.01], [-5.51, 2.02, 33.04], [-6.52, 8.19, 33.11], [-0.41, 4.64, 50.31], [-6.49, 3.76, 50.52], [-6.49, 3.77, 48.61], [-7.36, 5.5, 48.57], [-8.23, 2.89, 48.56], [-0.41, 4.64, 46.55], [-6.49, 3.76, 46.59], [-6.49, 3.76, 44.65], [-7.36, 5.5, 44.65], [-8.23, 2.9, 44.65], [-0.41, 4.63, 42.69], [-6.49, 3.76, 42.69], [-6.49, 3.76, 40.73], [-7.36, 5.5, 40.73], [-8.23, 2.9, 40.73], [-0.41, 4.63, 38.77], [-6.49, 3.76, 38.77], [-6.48, 3.78, 36.85], [-7.37, 5.5, 36.75], [-8.22, 2.91, 36.76], [-0.34, 4.62, 34.91], [-6.34, 3.81, 34.76], [-6.51, 3.66, 32.82], [-7.29, 5.48, 32.99], [-8.27, 2.82, 33.06], [-5.62, 6.37, 50.31], [-3.02, 5.5, 50.52], [-3.01, 5.5, 48.61], [-3.89, 7.23, 48.57], [-4.76, 4.63, 48.56], [-5.62, 6.37, 46.55], [-3.02, 5.5, 46.59], [-3.02, 5.5, 44.65], [-3.89, 7.24, 44.65], [-4.75, 4.63, 44.65], [-5.62, 6.37, 42.69], [-3.02, 5.5, 42.69], [-3.02, 5.5, 40.73], [-3.89, 7.24, 40.73], [-4.75, 4.63, 40.73], [-5.62, 6.37, 38.77], [-3.02, 5.5, 38.77], [-3.02, 5.5, 36.85], [-3.87, 7.23, 36.85], [-4.76, 4.62, 36.87], [-5.62, 6.39, 34.94], [-3.19, 5.47, 34.86], [-2.83, 5.61, 32.98], [-4.06, 7.07, 33.04], [-5.0, 4.34, 31.75], [-3.88, 2.9, 50.31], [-1.28, 2.02, 50.52], [-1.28, 2.03, 48.61], [-2.15, 3.76, 48.57], [-3.02, 1.16, 48.56], [-3.88, 2.9, 46.55], [-1.28, 2.02, 46.59], [-1.28, 2.03, 44.65], [-2.15, 3.76, 44.65], [-3.02, 1.16, 44.65], [-3.89, 2.9, 42.69], [-1.28, 2.03, 42.69], [-1.28, 2.03, 40.73], [-2.15, 3.76, 40.73], [-3.02, 1.16, 40.73], [-3.89, 2.9, 38.77], [-1.28, 2.03, 38.77], [-1.28, 2.02, 36.86], [-2.13, 3.75, 36.77], [-3.02, 1.17, 36.84], [-3.94, 2.89, 35.0], [-1.24, 1.87, 34.84], [-1.58, 2.18, 32.99], [-2.43, 3.74, 33.09], [-2.9, 0.92, 32.93]], "relaxed_positions_A": [[-8.68, 6.51, 7.08], [-2.03, 6.51, 8.43], [-0.0, 4.07, 8.1], [-2.31, 2.17, 8.43], [-0.0, 0.27, 8.1], [-2.17, 4.34, 9.85], [-6.51, 4.34, 9.85], [-0.0, 0.02, 11.34], [-2.18, 2.17, 11.4], [-0.0, 4.33, 11.34], [-6.51, 2.17, 11.4], [0.0, 6.51, 12.89], [0.0, 2.17, 12.89], [-2.17, 6.51, 14.43], [-8.68, 4.34, 14.43], [-2.17, 2.17, 14.43], [0.0, 0.0, 14.43], [-2.17, 4.34, 15.96], [-6.51, 4.34, 15.96], [-8.68, 0.0, 17.5], [-2.17, 2.17, 17.5], [-8.68, 4.34, 17.5], [-6.51, 2.17, 17.5], [-8.68, 6.51, 19.03], [-8.68, 2.17, 19.03], [-6.51, 2.17, 20.57], [-8.68, 4.34, 20.57], [-2.17, 2.17, 20.57], [-8.68, 0.0, 20.57], [-2.17, 4.34, 22.1], [-6.51, 4.34, 22.1], [-8.68, 0.0, 23.64], [-2.17, 2.17, 23.64], [0.0, 4.34, 23.64], [-6.51, 2.17, 23.64], [-8.68, 6.51, 25.17], [-8.68, 2.17, 25.17], [-6.5, 2.18, 26.71], [0.0, 4.34, 26.68], [-2.17, 2.17, 26.73], [-0.0, 8.68, 26.71], [-2.17, 4.34, 28.21], [-6.5, 4.36, 28.22], [-8.68, 0.22, 29.84], [-2.29, 2.25, 29.86], [-0.03, 4.42, 29.7], [-6.31, 2.15, 29.77], [-8.56, 2.5, 31.08], [-4.34, 2.17, 7.08], [-6.38, 2.17, 8.43], [-4.34, 8.41, 8.1], [-6.66, 6.51, 8.43], [-4.34, 4.61, 8.1], [-6.51, 8.68, 9.85], [-2.17, 0.0, 9.85], [-4.34, 4.36, 11.34], [-6.52, 6.51, 11.4], [-4.34, 8.67, 11.34], [-2.17, 6.51, 11.4], [-4.34, 2.17, 12.89], [-4.34, 6.51, 12.89], [-6.51, 2.17, 14.43], [-4.34, 0.0, 14.43], [-6.51, 6.51, 14.43], [-4.34, 4.34, 14.43], [-6.51, 0.0, 15.96], [-2.17, 0.0, 15.96], [-4.34, 4.34, 17.5], [-6.51, 6.51, 17.5], [-4.34, 0.0, 17.5], [-2.17, 6.51, 17.5], [-4.34, 2.17, 19.03], [-4.34, 6.51, 19.03], [-2.17, 6.51, 20.57], [-4.34, 0.0, 20.57], [-6.51, 6.51, 20.57], [-4.34, 4.34, 20.57], [-6.51, 0.0, 22.1], [-2.17, 0.0, 22.1], [-4.34, 4.34, 23.64], [-6.51, 6.51, 23.64], [-4.34, 0.0, 23.64], [-2.17, 6.51, 23.64], [-4.34, 2.17, 25.17], [-4.34, 6.51, 25.17], [-2.16, 6.51, 26.73], [-4.32, 8.68, 26.68], [-6.52, 6.51, 26.71], [-4.34, 4.34, 26.71], [-6.5, 0.0, 28.2], [-2.14, 0.01, 28.28], [-4.44, 4.41, 29.9], [-6.67, 6.56, 29.78], [-4.32, 8.72, 29.7], [-2.11, 6.48, 29.84], [-4.4, 6.76, 31.11], [-2.15, 8.1, 50.33], [-8.24, 7.22, 50.54], [-8.24, 7.23, 48.63], [-0.43, 0.28, 48.59], [-1.29, 6.36, 48.58], [-2.16, 8.1, 46.57], [-8.24, 7.22, 46.61], [-8.24, 7.23, 44.67], [-0.42, 0.28, 44.67], [-1.29, 6.36, 44.67], [-2.16, 8.09, 42.71], [-8.24, 7.23, 42.71], [-8.24, 7.23, 40.75], [-0.42, 0.28, 40.75], [-1.29, 6.36, 40.75], [-2.16, 8.09, 38.79], [-8.24, 7.23, 38.79], [-8.25, 7.25, 36.86], [-0.42, 0.27, 36.91], [-1.3, 6.34, 36.78], [-2.2, 8.09, 34.93], [-8.32, 7.4, 34.82], [-8.06, 7.14, 32.94], [-0.11, 8.38, 31.68], [-1.27, 6.36, 33.13], [-7.37, 1.15, 50.33], [-4.77, 0.27, 50.54], [-4.76, 0.28, 48.63], [-5.64, 2.01, 48.59], [-6.5, 8.09, 48.58], [-7.37, 1.15, 46.57], [-4.77, 0.28, 46.61], [-4.77, 0.28, 44.67], [-5.63, 2.02, 44.67], [-6.5, 8.09, 44.67], [-7.37, 1.15, 42.71], [-4.77, 0.28, 42.71], [-4.77, 0.28, 40.75], [-5.63, 2.02, 40.75], [-6.5, 8.09, 40.75], [-7.37, 1.15, 38.79], [-4.77, 0.28, 38.79], [-4.76, 0.27, 36.88], [-5.65, 2.01, 36.83], [-6.51, 8.09, 36.82], [-7.34, 1.18, 34.93], [-4.69, 0.25, 34.93], [-4.8, 0.31, 33.04], [-5.54, 2.03, 33.08], [-6.54, 8.18, 33.14], [-0.42, 4.63, 50.33], [-6.51, 3.75, 50.54], [-6.5, 3.76, 48.63], [-7.37, 5.49, 48.59], [-8.24, 2.88, 48.58], [-0.42, 4.62, 46.57], [-6.5, 3.75, 46.61], [-6.5, 3.75, 44.67], [-7.37, 5.49, 44.67], [-8.24, 2.88, 44.67], [-0.42, 4.62, 42.71], [-6.5, 3.75, 42.71], [-6.5, 3.75, 40.75], [-7.37, 5.49, 40.75], [-8.24, 2.88, 40.75], [-0.42, 4.62, 38.79], [-6.5, 3.75, 38.79], [-6.49, 3.76, 36.86], [-7.38, 5.5, 36.77], [-8.23, 2.9, 36.78], [-0.36, 4.62, 34.89], [-6.35, 3.82, 34.8], [-6.51, 3.66, 32.87], [-7.29, 5.47, 33.01], [-8.27, 2.82, 33.09], [-5.63, 6.36, 50.33], [-3.03, 5.48, 50.54], [-3.03, 5.49, 48.63], [-3.9, 7.22, 48.59], [-4.77, 4.62, 48.58], [-5.63, 6.36, 46.57], [-3.03, 5.49, 46.61], [-3.03, 5.49, 44.67], [-3.9, 7.23, 44.67], [-4.77, 4.62, 44.67], [-5.63, 6.36, 42.71], [-3.03, 5.49, 42.71], [-3.03, 5.49, 40.75], [-3.9, 7.23, 40.75], [-4.77, 4.62, 40.75], [-5.63, 6.36, 38.79], [-3.03, 5.49, 38.79], [-3.03, 5.49, 36.84], [-3.89, 7.22, 36.88], [-4.77, 4.6, 36.9], [-5.64, 6.39, 34.95], [-3.22, 5.47, 34.87], [-2.85, 5.59, 32.98], [-4.05, 7.11, 33.07], [-4.94, 4.37, 31.83], [-3.89, 2.89, 50.33], [-1.3, 2.01, 50.54], [-1.29, 2.02, 48.63], [-2.16, 3.75, 48.59], [-3.03, 1.14, 48.58], [-3.89, 2.89, 46.57], [-1.29, 2.01, 46.61], [-1.29, 2.02, 44.67], [-2.16, 3.75, 44.67], [-3.03, 1.15, 44.67], [-3.9, 2.88, 42.71], [-1.29, 2.02, 42.71], [-1.29, 2.02, 40.75], [-2.16, 3.75, 40.75], [-3.03, 1.15, 40.75], [-3.9, 2.88, 38.79], [-1.29, 2.02, 38.79], [-1.29, 2.01, 36.85], [-2.14, 3.74, 36.77], [-3.03, 1.16, 36.87], [-3.94, 2.86, 35.0], [-1.24, 1.83, 34.86], [-1.56, 2.16, 32.99], [-2.37, 3.74, 33.14], [-2.94, 0.95, 32.96]], "largest_force_eV_per_A": 0.075}, "notes_on_the_results": {"warnings": ["The slab of TaRuSb carries a field, by which its levels are put 0.25 eV higher at the interface than in its middle. The values are less sure for that.", "Alone, the slab of TaRuSb has states deep in its gap, as a face that isn't fully reconstructed does. Its bare levels, the dipole and the work may therefore be far from a real surface's, and so may the line-up where the crystals hardly bond.", "The slab of SrTiO₃ carries a field, by which its levels are put 0.20 eV lower at the interface than in its middle. The values are less sure for that.", "The joined cell has next to no gap in r²SCAN, so the offsets depend on how the states there are filled.", "The joined cell has rearranged, moving an atom of O in SrTiO₃ by 1.4 Å, and another search could end elsewhere.", "The crystals have begun to react or mix, and the values include that. These atoms have lost at least half of their shortest bonds to their own crystal, and are bonded to the other: 2 O of SrTiO₃ (from Ti to Ta)."]}, "run_times": ["structure search with the learned potential PET-MAD and D3 (221 atoms): 773 s on 16 vCPUs (AMD EPYC).", "r²SCAN+rVV10 potentials and edges of a bulk crystal in our DFT code, 2 runs (3 to 5 atoms): 4 to 5 s each on 16 vCPUs (AMD EPYC).", "HSE06 band edges of a bulk crystal in our DFT code, 2 runs (3 to 5 atoms): 5 to 8 s each on 16 vCPUs (AMD EPYC, Intel Xeon).", "r²SCAN+rVV10 relaxation of a slab in our DFT code, 5 runs (96 to 221 atoms): 61 to 3,378 s each on 16 vCPUs (Intel Xeon).", "r²SCAN+rVV10 single point of a slab in our DFT code, 2 runs (221 atoms): 468 to 716 s each on 60 vCPUs (Intel Xeon).", "r²SCAN+rVV10 single point of a slab in our DFT code, 3 runs (96 to 125 atoms): 116 to 308 s each on 16 vCPUs (Intel Xeon)."]}